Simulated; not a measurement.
{"film": "amorphous InGaZnO₄ of low density (4.75 g/cm³)", "defect": "one H in an oxygen vacancy", "series": "Single H atoms in oxygen vacancies in amorphous InGaZnO₄ of low density (4.75 g/cm³), from site to site", "method": "Plane-wave PAW DFT in our DFT code, at the one k-point (¼, ¼, ¼) and at the film's own fixed lattice. r²SCAN found the structures, with the middle of a smooth cutoff at 330 eV in the searches and then at 540 eV. HSE06, DD-PBE0 and HISS are single points at those structures, at 510 eV. DD-PBE0 has 1/ε∞ = 0.337 of exact exchange, by the film's calculated ε∞, and HISS is a double range-separated hybrid. An even number of electrons was relaxed without spin, and then tested for a lower magnetic state in r²SCAN, but in the hybrids only at saddles with a narrow gap. \"HSE06, relaxed\" is no single point, but has each structure converged again in HSE06. At each charge DFT relaxed starting structures about the site, and for a full shell that stayed there a learned potential proposed more. The lowest form at the site was taken, which needn't be the lowest in the cell. Where hops were searched, it then settled, step by step, into any lower minimum that it reaches with its electrons kept, either over less than 0.2 eV or, if that minimum is no hop away, by a way no higher than its lowest hop. Values are for the settled form unless they say otherwise. Only forms with the H on metal were searched, and a hydroxyl beside trapped electrons may lie lower. Further electrons count as the defect's if a metal within 4.2 Å of the H has a good share of them, so their trap may be a new bond beside it. Some starts at −1 moved metals or an O by 1 to 3 Å to make room for one, and how fast such a form arises is unknown. The learned potential followed up only the first round of those starts, and only where that gave a new or lower form. A hop moves an O or H by over 1.5 Å to another site, or changes what an H is bonded to. It keeps any trapped electrons at every minimum and saddle on its way, and in r²SCAN has a barrier back of at least 0.15 eV. Its barrier is r²SCAN's highest saddle over the start, with no zero-point energy or correction for images. Where it has several, those within 0.1 eV of that one were tested too, and some lower ones, as where its prefactor is large. Its rate adds the waiting time over any of them that lengthens the wait by a quarter or more in some method. An untested one may still be the slowest. A rate is along that one way, and counts no time in any minimum but the start. A hop's end may fall further. A single hop may be undone, so these aren't the activation energies of diffusion. Climbing-image nudged elastic bands (NEBs) ran towards the likeliest neighbouring minima. A saddle was sought at each hump, and any that converged was relaxed down both sides, until saddles, or NEBs with no hump, joined the two ends, or a few rounds had run. The lowest hops found are given, with each sort of end in turn. Rates are from harmonic transition-state theory with quantum modes and no thermal expansion, times Skodje and Truhlar's tunnelling factor for a parabolic barrier. A prefactor is one saddle's rate divided by exp(−barrier/kT), so it includes the zero-point energy, which the barrier leaves out. Every method's rate has r²SCAN's prefactor, in which any other mode within 15 cm⁻¹ of zero counts as 15. The modes are the whole cell's, at the lower cutoff. Structures and charges are r²SCAN's. In, Ga and Zn count as bonded to O within 2.65, 2.35 and 2.5 Å, and to H within 2.45, 2.2 and 2.25. A bond to O is broken or made if it passes that by 0.15 Å on both sides. Coordinates are in Å from the O, the vacant site, the H or the middle of two H.", "film's_making": "The film is modelled by 8 cubic, periodic and stoichiometric cells of 168 atoms, with no surface and no hydrogen of their own. A learned potential cooled each from a melt, at 10 K/ps from 1,900 to 700 K, in a swollen box that it then released, which left it less dense, with wider voids. r²SCAN relaxed the cells to zero pressure, though a cube keeps a shear stress of about 1 GPa, and aged them: it put a vacancy (neutral, and +2) or a proton at each O, or a hydride beside each metal atom, relaxed, undid that and relaxed again, and kept any form that was over 0.04 eV lower with no O–O or metal–metal bond. A wider search can still find lower ones. A sputtered or ALD film isn't made so, and its structure may differ.", "known_errors": "At 34 sites r²SCAN's search was repeated with twice the effort and another seed. Of their 50 lowest barriers, 37 stayed within 0.05 eV. The rest moved by a median of 24%, and three several-fold, mostly as the defect began in another form. At the full cutoff and with opposite finite differences, 12 hops' r²SCAN prefactors moved by 0.08 of a decade (root mean square; 20%), but the harmonic approximation itself wasn't tested. Converged again in cells eight times as large, in r²SCAN at the lower cutoff, 61 barriers moved by 0.10 eV (root mean square; 12% of their mean), and most where the defect rearranges the film widely. Nine more had saddles whose filled level lay over r²SCAN's conduction edge or within 0.3 eV of it, and at least four of those ionised. Even with their electrons kept at the defect, the nine fell by 25% on average (17% in HSE06 at those structures), and two by over 75%. At the same structures, 31 r²SCAN barriers differed in VASP by 0.05 eV (root mean square; 6%). Against the RPA at the same structures, 36 barriers of defects with H were on average 12% lower in r²SCAN, and 7 to 8% in HSE06 and DD-PBE0, while HISS's scattered by 12%. For 24 of bare vacancies, the root mean square difference was 5% in HSE06 and DD-PBE0, 10% in r²SCAN and 14% in HISS.", "lab_check": "We found no measured barrier or rate that is known to be this defect's, so these values are unchecked. Models of films' anneals and transistors' drift that were built on like calculations have missed their tests against measurements.", "cell": {"atoms": "In24 Ga24 Zn24 O96", "side_Å": 13.71, "film's_density_g/cm³": 4.75}, "site": "cell 4, site 149 (InGaZn), an O that was chosen at random, apart from its cell's others", "charges": [{"charge": "+1", "start": {"vacant_O_site_in_the_perfect_film": {"its_metals_(and_how_many_O_each_has)": "Ga at 1.85 Å (4 O), Zn at 1.87 Å (4 O), In at 2.12 Å (5 O)", "Bader_charge_e": -1.29, "electron's_potential_energy_over_the_mean_at_O_eV": -0.6}, "hydrogen_is": "H on metal", "hydrogen": [{"nearest_O_Å": 2.843, "its_metals": "Ga at 1.68 Å (3 O), Zn at 1.69 Å (3 O)", "Bader_charge_e": -0.43}]}, "search": "131 relaxations at neighbouring places, 125 NEBs and 144 saddles", "hops": [{"hop": "from H on metal to a hydroxyl", "saddles_on_the_way": 1, "H_moves_Å": [2.11], "film's_change": {"furthest_move": "Zn by 0.59 Å", "move_over_0.5_Å": "1 Zn", "bonds_broken": "1 Zn–O"}, "saddle": {"its_unstable_mode_moves_most": "H", "hydrogen": [{"nearest_O_Å": 1.515, "its_metals": "Ga at 1.88 Å (3 O), Zn at 1.90 Å (3 O)", "Bader_charge_e": -0.08}], "atoms_within_3.5_Å_of_the_moving_H_xyz": "H 0.00 0.00 0.00; O 0.37 -1.42 0.37; Ga -0.45 0.53 -1.75; Zn -0.45 1.61 0.91; Zn -0.88 -2.50 -0.84; O 1.12 0.12 -2.63; O -1.54 -1.02 -2.20; In 0.45 -1.57 2.42; O -1.87 0.92 2.16; Zn 1.89 -2.59 -0.40; O 2.28 -0.07 2.35; O 3.17 -1.02 -0.61", "imaginary_wavenumber_cm⁻¹": 1155}, "end": {"hydrogen_is": "a hydroxyl", "hydrogen": [{"nearest_O_Å": 0.969, "next_O_Å": 2.56, "between_those_O_Å": 2.91, "nearest_O's_metals": "In at 2.12 Å (5 O), Zn at 2.12 Å (4 O), Zn at 2.15 Å (4 O)", "Bader_charge_e": 0.56}], "trapped_electrons": {"in_a_bond_whose_level_is_mixed_with_r²SCAN's_highest_valence_state,_or_lies_under_it": "Ga with 3 O (and gains 0.71 e), Zn with 2 O (and gains 0.50 e)", "closest_of_those_metals": "Ga–Zn at 2.52 Å, against 3.39 in the perfect film"}}, "end_over_the_start_eV": {"r²SCAN": -0.39, "HSE06": -0.38, "DD-PBE0": -0.32, "HISS": -0.27, "HSE06, relaxed": -0.39}, "barrier_eV": {"r²SCAN": 0.75, "HSE06": 0.82, "DD-PBE0": 0.92, "HISS": 1.01, "HSE06, relaxed": 0.81}, "barrier's_range_across_methods": {"eV": 0.26, "percent_of_their_mean": 30}, "zero-point_change_eV": -0.08, "rates": {"100 °C": {"prefactor_THz": 220.0, "log10_of_the_rate_per_second": {"r²SCAN": 4.2, "HSE06": 3.3, "DD-PBE0": 1.9, "HISS": 0.7, "HSE06, relaxed": 3.4}, "range_in_decades": 3.5, "H's_rate_over_D's": 3.2}, "250 °C": {"prefactor_THz": 82.0, "log10_of_the_rate_per_second": {"r²SCAN": 6.7, "HSE06": 6.1, "DD-PBE0": 5.1, "HISS": 4.2, "HSE06, relaxed": 6.1}, "range_in_decades": 2.5, "H's_rate_over_D's": 2.1}, "400 °C": {"prefactor_THz": 55.0, "log10_of_the_rate_per_second": {"r²SCAN": 8.1, "HSE06": 7.6, "DD-PBE0": 6.9, "HISS": 6.2, "HSE06, relaxed": 7.7}, "range_in_decades": 1.9, "H's_rate_over_D's": 1.8}}}, {"hop": "the O about the H rearrange", "saddles_on_the_way": 2, "at_the_highest": "a rearrangement on the way", "H_moves_Å": [0.76], "film's_change": {"furthest_move": "Zn by 2.28 Å", "move_over_0.5_Å": "2 Zn, 1 In, 6 O and 1 Ga", "bonds_broken": "2 In–O and 3 Zn–O", "bonds_made": "2 In–O and 2 Zn–O"}, "saddle": {"its_unstable_mode_moves_most": "Zn", "hydrogen": [{"nearest_O_Å": 2.85, "its_metals": "Zn at 1.67 Å (3 O), Ga at 1.69 Å (3 O)", "Bader_charge_e": -0.44}], "moving_O's_metals": "Zn at 1.82 Å (2 O), In at 2.06 Å (6 O), In at 2.13 Å (5 O)", "atoms_within_3.5_Å_of_the_moving_O_xyz": "O 0.00 0.00 0.00; Zn 1.54 0.58 -0.77; In -0.44 -1.82 -0.85; In -0.80 -0.30 1.95; O -1.13 -2.22 1.14; O 0.41 -0.37 -2.88; O -2.83 -0.08 1.18; O -1.16 1.67 2.45; O 1.28 -3.08 0.12", "imaginary_wavenumber_cm⁻¹": 80}, "end": {"hydrogen_is": "H on metal", "hydrogen": [{"nearest_O_Å": 2.608, "its_metals": "Zn at 1.64 Å (3 O), Ga at 1.71 Å (3 O)", "Bader_charge_e": -0.45}]}, "end_over_the_start_eV": {"r²SCAN": 0.78, "HSE06": 0.75, "DD-PBE0": 0.74, "HISS": 0.75, "HSE06, relaxed": 0.75}, "barrier_eV": {"r²SCAN": 1.53, "HSE06": 1.54, "DD-PBE0": 1.58, "HISS": 1.59, "HSE06, relaxed": 1.5}, "barrier's_range_across_methods": {"eV": 0.09, "percent_of_their_mean": 6}, "zero-point_change_eV": -0.02, "rates": {"100 °C": {"prefactor_THz": 120.0, "log10_of_the_rate_per_second": {"r²SCAN": -6.6, "HSE06": -6.8, "DD-PBE0": -7.2, "HISS": -7.5, "HSE06, relaxed": -6.2}, "range_in_decades": 1.3, "H's_rate_over_D's": 1.0}, "250 °C": {"prefactor_THz": 130.0, "log10_of_the_rate_per_second": {"r²SCAN": -0.7, "HSE06": -0.8, "DD-PBE0": -1.1, "HISS": -1.3, "HSE06, relaxed": -0.4}, "range_in_decades": 0.9, "H's_rate_over_D's": 1.0}, "400 °C": {"prefactor_THz": 130.0, "log10_of_the_rate_per_second": {"r²SCAN": 2.6, "HSE06": 2.6, "DD-PBE0": 2.3, "HISS": 2.2, "HSE06, relaxed": 2.9}, "range_in_decades": 0.7, "H's_rate_over_D's": 1.0}}}, {"hop": "from H on metal to a hydroxyl", "saddles_on_the_way": 4, "H_moves_Å": [2.22], "film's_change": {"furthest_move": "Zn by 2.16 Å", "move_over_0.5_Å": "2 Zn, 1 In, 2 Ga and 8 O", "bonds_broken": "3 In–O and 4 Zn–O", "bonds_made": "2 In–O, 1 Ga–O and 3 Zn–O"}, "saddle": {"its_unstable_mode_moves_most": "H", "hydrogen": [{"nearest_O_Å": 1.376, "next_O_Å": 3.05, "between_those_O_Å": 3.47, "nearest_O's_metals": "Ga at 1.82 Å (4 O), Ga at 1.88 Å (4 O)", "its_metals": "Zn at 1.97 Å (3 O), In at 2.04 Å (4 O)", "Bader_charge_e": 0.07}], "atoms_within_3.5_Å_of_the_moving_H_xyz": "H 0.00 0.00 0.00; O 0.49 -0.46 -1.20; Zn -1.00 0.68 1.56; In 1.14 -0.87 1.46; Ga -0.81 -1.12 -2.30; Ga 2.34 -0.75 -1.23; O -0.08 -2.73 1.35; O 2.40 -2.06 0.12; O 2.56 0.55 2.19; O 3.29 0.72 -0.65; O -1.45 2.48 1.91", "imaginary_wavenumber_cm⁻¹": 1325}, "end": {"hydrogen_is": "a hydroxyl", "hydrogen": [{"nearest_O_Å": 0.968, "next_O_Å": 2.76, "between_those_O_Å": 2.88, "nearest_O's_metals": "Ga at 1.88 Å (4 O), Ga at 1.96 Å (4 O)", "Bader_charge_e": 0.61}], "trapped_electrons": {"of_the_highest_filled_level": "Zn with 3 O has 22% (and gains 0.49 e), In with 4 O has 19% (and gains 0.61 e)", "closest_of_those_metals": "Zn–In at 2.53 Å, against 3.09 in the perfect film"}}, "end_over_the_start_eV": {"r²SCAN": 0.88, "HSE06": 0.71, "DD-PBE0": 0.71, "HISS": 0.72, "HSE06, relaxed": 0.7}, "barrier_eV": {"r²SCAN": 1.54, "HSE06": 1.43, "DD-PBE0": 1.47, "HISS": 1.53, "HSE06, relaxed": 1.43}, "barrier's_range_across_methods": {"eV": 0.11, "percent_of_their_mean": 8}, "zero-point_change_eV": -0.04, "other_saddles_that_slow_it": [{"over_r²SCAN's_highest_eV": {"r²SCAN": -0.01, "HSE06": 0.12, "DD-PBE0": 0.11, "HISS": 0.06}, "imaginary_wavenumber_cm⁻¹": 80, "zero-point_change_eV": -0.02, "prefactor_THz": {"100 °C": 120.0, "250 °C": 130.0, "400 °C": 130.0}}], "rates": {"100 °C": {"prefactor_THz": 300.0, "log10_of_the_rate_per_second": {"r²SCAN": -6.8, "HSE06": -6.8, "DD-PBE0": -7.2, "HISS": -7.5, "HSE06, relaxed": -6.8}, "range_in_decades": 0.7, "H's_rate_over_D's": 2.1}, "250 °C": {"prefactor_THz": 110.0, "log10_of_the_rate_per_second": {"r²SCAN": -1.0, "HSE06": -0.8, "DD-PBE0": -1.1, "HISS": -1.4, "HSE06, relaxed": -0.8}, "range_in_decades": 0.6, "H's_rate_over_D's": 1.7}, "400 °C": {"prefactor_THz": 76.0, "log10_of_the_rate_per_second": {"r²SCAN": 2.2, "HSE06": 2.5, "DD-PBE0": 2.2, "HISS": 2.0, "HSE06, relaxed": 2.5}, "range_in_decades": 0.5, "H's_rate_over_D's": 1.6}}, "notes": ["Its rates, and H's over D's (in r²SCAN), count the other saddle given too, while the barrier and the prefactor beside them are those of r²SCAN's highest alone. A height over it is from single points at both saddles, as the search left them, with spin tested only at a narrow gap. Relaxed HSE06 takes HSE06's."]}], "notes": ["The search ended while the defect was still finding lower forms, so few of this one's hops were tried."]}], "note_on_the_runs": "A run of rough relaxations has up to four, with the time of all and the steps of the longest.", "run_times": ["rough r²SCAN relaxations of a search, in our DFT code, 36 runs (168 atoms): 321 to 884 s each on 8 vCPUs (AMD EPYC, Intel Xeon).", "rough r²SCAN bands, with their saddles and descents, in our DFT code, 125 runs (168 atoms): 127 to 2,821 s each on 8 vCPUs (AMD EPYC, AMD EPYC 9755, Intel Xeon).", "rough r²SCAN relaxations of a search, in our DFT code, 9 runs (168 atoms): 905 to 1,939 s each on 4 vCPUs (AMD EPYC 9755, Intel Xeon).", "r²SCAN saddle search and single point, in our DFT code, 3 runs (168 atoms): 239 to 729 s each on 8 vCPUs (AMD EPYC, Intel Xeon).", "single points in HSE06, DD-PBE0, HISS, with the search for lower states, in our DFT code, 6 runs (168 atoms): 41 to 56 s each on one H100.", "HSE06 saddle search and single point, in our DFT code, 3 runs (168 atoms): 41 to 58 s each on one H100.", "r²SCAN relaxation and single point, in our DFT code, 3 runs (168 atoms): 195 to 350 s each on 8 vCPUs (AMD EPYC, AMD EPYC 9755).", "HSE06 relaxation and single point, in our DFT code, 3 runs (168 atoms): 25 to 34 s each on one H100.", "the whole cell's rough r²SCAN force constants, by finite differences, in our DFT code, 5 runs (168 atoms): 181 to 205 s each on one H100.", "single points in r²SCAN, HSE06, DD-PBE0, HISS, with the search for lower states, in our DFT code, 3 runs (168 atoms): 49 to 60 s each on one H100."]}